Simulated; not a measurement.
{"series": "Pairs of Ta on a site of Hf with a defect on a site of O in polar Hf0.5Zr0.5O2 with its cations ordered, at the charge -1", "what_changes": "the partner", "about": "These values are gathered from the members' own records, and the series may have further members that aren't given here. A pair of members is compared in the methods that have both. The methods disagree on it if two put it in opposite orders, each by more than any stated margin, and it's otherwise too close to tell if one is within that margin. Signs are counted likewise. A percentage is null where the mean size is within the margin. Agreement between methods doesn't show that they're right.", "quantities": [{"quantity": "the relaxation volume with the Fermi level tied to the valence band's edge, in Å³", "methods_and_checks": ["Plane-wave PAW DFT, from supercells' stresses, with each method on its own lattice. Against measurements, and as a share of their mean size, HSE06 missed the volumes of 12 dopants in Si, Ge, GaAs and diamond by 20% on average, the pressure shifts of 16 levels in Si, Ge, GaAs and InP by 19%, and the traceless dipoles of 6 defects in Si and diamond by 26%, with every clear sign right. Most of those levels' shifts are largely the band's own. No other host was checked, and so no oxide or nitride."], "members": [{"member": "C on a site of O", "HSE06": 2.9, "DD-r²SCAN": 3.2, "r²SCAN": 3.3}, {"member": "N on a site of O", "HSE06": 1.0, "DD-r²SCAN": 1.6, "r²SCAN": 1.4}], "agreement": {"margin": 0.7, "all methods": {"on_each_member's_sign": {"agree": 2, "disagree": 0}, "on_each_pair's_order": {"agree": 1, "disagree": 0}}, "DD-r²SCAN against HSE06": {"on_each_member's_sign": {"agree": 2, "disagree": 0}, "on_each_pair's_order": {"agree": 1, "disagree": 0}, "mean_difference": 0.45, "mean_absolute_difference_as_percent_of_the_mean_size": 23.1, "mean_absolute_difference_in_changes_between_members_as_percent_of_their_mean_size": 15.8}, "r²SCAN against HSE06": {"on_each_member's_sign": {"agree": 2, "disagree": 0}, "on_each_pair's_order": {"agree": 1, "disagree": 0}, "mean_difference": 0.4, "mean_absolute_difference_as_percent_of_the_mean_size": 20.5, "mean_absolute_difference_in_changes_between_members_as_percent_of_their_mean_size": 0.0}}}]}